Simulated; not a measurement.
{"series": "Adsorption of the halogens on Si₀.₅Ge₀.₅(100)-(2×1), with one H on each dimer atom", "what_changes": "the halogen", "about": "These values are gathered from the members' own records, and the series may have further members that aren't given here. A pair of members is compared in the methods that have both. The methods disagree on it if two put it in opposite orders, each by more than any stated margin, and it's otherwise too close to tell if one is within that margin. Signs are counted likewise. A percentage is null where the mean size is within the margin. Agreement between methods doesn't show that they're right.", "quantities": [{"quantity": "adsorption energy, in eV", "methods_and_checks": ["Plane-wave PAW DFT, with one adsorbate in a periodic slab's cell. A learned potential proposed the poses, r²SCAN+rVV10 relaxed the best, and the other functionals took its lowest structure, which they relaxed again on metals and left as it was elsewhere, so another form may be lower in them. Each value is for the lowest structure found in which the adsorbate stays whole, counted from the clean slab and the free adsorbate, and is negative for binding. A member that reacted in every start, or in effect in its lowest structure, is missing. Reactions weren't searched for and no barrier was calculated, so a member with no remark on a lower product may be only metastable too. Members can also differ in their cell, as each one's coverage shows, and unlike surfaces in their slab's thickness and in how fully they're ended."], "members": [{"member": "Cl2", "note": "0.8 per nm²; Cl partly bonded to the surface's H at 2.02 Å; the search also met a lower product of a reaction, at -3.45 eV in r²SCAN+rVV10; its class is unchecked against measurements", "r²SCAN+rVV10": -0.3, "rev-vdW-DF2": -0.33, "RPBE-D3": -0.27, "HSE06-D3": -0.3, "ωB97M-V": -0.12}, {"member": "Br2", "note": "0.8 per nm²; Br partly bonded to the surface's H at 2.01 Å; the search also met a lower product of a reaction, at -2.73 eV in r²SCAN+rVV10; its class is unchecked against measurements", "r²SCAN+rVV10": -0.42, "rev-vdW-DF2": -0.44, "RPBE-D3": -0.41, "HSE06-D3": -0.47, "ωB97M-V": -0.19}], "agreement": {"margin": 0.05, "all methods": {"on_each_member's_sign": {"agree": 2, "disagree": 0}, "on_each_pair's_order": {"agree": 1, "disagree": 0}}, "rev-vdW-DF2 against r²SCAN+rVV10": {"on_each_member's_sign": {"agree": 2, "disagree": 0}, "on_each_pair's_order": {"agree": 1, "disagree": 0}, "mean_difference": -0.025, "mean_absolute_difference_as_percent_of_the_mean_size": 6.9, "mean_absolute_difference_in_changes_between_members_as_percent_of_their_mean_size": 8.3}, "RPBE-D3 against r²SCAN+rVV10": {"on_each_member's_sign": {"agree": 2, "disagree": 0}, "on_each_pair's_order": {"agree": 1, "disagree": 0}, "mean_difference": 0.02, "mean_absolute_difference_as_percent_of_the_mean_size": 5.6, "mean_absolute_difference_in_changes_between_members_as_percent_of_their_mean_size": 16.7}, "HSE06-D3 against r²SCAN+rVV10": {"on_each_member's_sign": {"agree": 2, "disagree": 0}, "on_each_pair's_order": {"agree": 1, "disagree": 0}, "mean_difference": -0.025, "mean_absolute_difference_as_percent_of_the_mean_size": 6.9, "mean_absolute_difference_in_changes_between_members_as_percent_of_their_mean_size": 41.7}, "ωB97M-V against r²SCAN+rVV10": {"on_each_member's_sign": {"agree": 2, "disagree": 0}, "on_each_pair's_order": {"agree": 1, "disagree": 0}, "mean_difference": 0.205, "mean_absolute_difference_as_percent_of_the_mean_size": 56.9, "mean_absolute_difference_in_changes_between_members_as_percent_of_their_mean_size": 41.7}}}]}